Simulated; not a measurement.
{"formula": "Ti4GaAs", "space_group": "P4/mcc", "property": "plasma frequency and Fermi velocity", "method": {"name": "r²SCAN", "program": "The DFT code and BoltzTraP2 26.3.1", "known_error": "In our tests on 28 metals, its plasma frequencies missed the measured ones by 13% in the median and were mostly too high, most of all in the magnets Fe and FeSn, at 1.7 and 2.6 times the measured."}, "notes": ["BoltzTraP2 interpolated the bands from 1716 irreducible k-points. The sums over the Fermi surface are at 300 K, without spin–orbit coupling. The plasma frequency is Drude's, unscreened. All electrons are taken to have one mean free path λ, which isn't calculated. Correlations that make electrons heavier are left out."], "values": {"plasma_frequency_eV": 2.87, "rms_fermi_velocity_1e5_m_per_s": 3.36, "resistivity_times_mean_free_path_1e-16_ohm_m2": 22.2, "lowest_plasma_frequency_eV": 2.28, "highest_plasma_frequency_eV": 3.79, "resistivity_times_mean_free_path_along_best_axis_1e-16_ohm_m2": 13.6, "resistivity_times_mean_free_path_along_worst_axis_1e-16_ohm_m2": 32.5}, "structure": {"cell": {"a": 6.161, "c": 5.108}, "sites": [["Ti", "8m", 0.1531, 0.3501, 0], ["Ga", "2a", 0, 0, 0.25], ["As", "2c", 0.5, 0.5, 0.25]], "relaxed_in": "r²SCAN", "starting_structure": "a guess, made by putting other elements into a structure that a learned potential had relaxed, and scaling its cell"}, "ground_state": {"method": "r²SCAN", "program": "dft", "energy_above_hull_meV_per_atom": 100, "magnetic_order": "none"}, "notes_on_the_results": {"notes": ["The plasma frequency is 2.28 eV in the ab plane and 3.79 along c, with a root mean square of 2.87. On their own k-mesh, these sums have 0.45 states per eV and atom at the Fermi level.", "The resistivity times λ is 32.5 × 10⁻¹⁶ Ω m² in the ab plane and 13.6 along c, with a harmonic mean of 22.2."]}, "run_times": {"this_property": ["r²SCAN single point with band energies (12 atoms, 250 k-points, bands at 54 k-points): 49 s on 4 vCPUs (Intel Xeon).", "r²SCAN single point with band energies, 9 runs (12 atoms, 250 k-points): from 9 s to 31 s (both of those: bands at 320 k-points) on 16 vCPUs, summing to 3.0 min.", "BoltzTraP2, band interpolation and Boltzmann transport, 5 runs (12 atoms, 10 bands): from 3 s (54 irreducible k-points) to 21 s (1,716 irreducible k-points) on 4 vCPUs (Intel Xeon), summing to 39 s.", "Together these used 53 vCPU-minutes."]}}